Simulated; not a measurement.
{"property": "migration barrier, by several methods", "host": "Ge", "host_structure": "diamond-cubic", "defect": "interstitial Zn", "charge": 2, "unpaired_electrons": 0, "definition": "The highest point of the lowest path that was found on which the guest can travel without end in at least one direction, counted from the defect's lowest form (a form is a relaxed local minimum), at a fixed charge and spin. As for diffusion in equilibrium, the path needn't pass through that form, though a guest that starts there has to get out of it first. The guest may take a host atom's site while that atom stays beside it (within 3.3 Å for the lowest form, unless the path has a lower one, and about 4.7 Å on the way, or 0.3 Å more in the larger cell). It leaves out the energy to form the defect, and any trapping at others. That path is r²SCAN's, for travel in all three dimensions. A rough first look in r²SCAN tried the charges +2 and 0. This one was taken as the lowest of those over part of the gap. It needn't be the stable one at a given Fermi level.", "in_every_method": "The structures are r²SCAN's, in fixed supercells on the host's r²SCAN lattice, and the other methods' values are at those. A method shares the doubts of those that it builds on. There is no zero-point, thermal or spin–orbit term, and the two functionals have no added dispersion term. The values are for supercells with no spin polarisation, and a state with opposite moments on two parts of the defect can be lower. A charged cell has a uniform background, and no correction, which would nearly cancel in a barrier.", "check_against_measurements": "The measured barriers were of guests and vacancies, mostly in silicon, all under 2.1 eV, and none of a halogen. RPA+ and CCSD(T) came no nearer than r²SCAN. The search can miss a lower form or path, which no later method would mend, and a measured barrier can include trapping or be along a harder direction.", "methods": [{"method": "r²SCAN", "program": "dft", "how": "Plane-wave PAW DFT, on the host's r²SCAN lattice, with the supercell fixed and all atoms free. Forms were relaxed from many starts and joined by climbing-image elastic bands, in r²SCAN at 420 eV, in 64 sites with 2×2×2 k-points. The search then went on from its low forms and hops in 216 sites with one mean-value k-point. In all it took 32 relaxations and 9 bands in r²SCAN. r²SCAN's barrier is from single points on the deciding structures, at 520 eV with 2×2×2 k-points. Those runs were made earlier, and aren't among the times below.", "known_error": "It missed 20 measured barriers in covalent semiconductors by 0.11 eV on average (at worst 0.75 too low).", "barrier_eV": 0.18}, {"method": "HSE06", "program": "dft", "how": "r²SCAN's value, plus the change from r²SCAN to HSE06 in self-consistent single points, in 64 sites at 520 eV with 2×2×2 k-points.", "known_error": "It missed 20 measured barriers in covalent semiconductors by 0.14 eV on average (at worst 0.76 too low).", "barrier_eV": 0.25}, {"method": "RPA+ on r²SCAN's orbitals", "program": "dft", "how": "r²SCAN's value, plus the change from r²SCAN to exact exchange with random-phase correlation and a local short-range correction, evaluated once on r²SCAN's orbitals. That is for the whole cell of 64 sites at 500 eV, without the cores' correlation, at the one k-point (½, ½, 0).", "known_error": "It missed 19 measured barriers in covalent semiconductors by 0.11 eV on average (at worst 0.78 too low). Another k-point moved its change by up to 0.24 eV in a test with a small gap, and by 0.03 or less in four others.", "barrier_eV": 0.23, "each_run_with_its_scf": ["37.5 minutes on 32 vCPUs, with 26 GiB", "32.5 minutes on 32 vCPUs, with 26 GiB"]}, {"method": "RPA+ on HSE06's orbitals", "program": "dft", "how": "HSE06's value, plus the change from HSE06 to exact exchange with random-phase correlation and a local short-range correction, evaluated once on HSE06's orbitals. That is for the whole cell of 64 sites at 500 eV, without the cores' correlation, at the one k-point (½, ½, 0).", "known_error": "It missed 20 measured barriers in covalent semiconductors by 0.11 eV on average (at worst 0.77 too low). Other k-points moved its change by up to 0.05 eV in five hops in Si and Ge.", "doubts": ["Some of these results are doubtful; see the notes after them."], "barrier_eV": 0.24, "each_run_with_its_scf": ["42.2 minutes on 32 vCPUs, with 33 GiB", "47.8 minutes on 32 vCPUs, with 33 GiB"], "notes_on_the_results": {"doubts": ["The program warned of gap_may_close, as given below."]}}, {"method": "CCSD(T) embedded in RPA+", "program": "dft", "how": "The value in RPA+ on HSE06's orbitals, plus the change when coupled cluster with singles, doubles and perturbative triples replaces it for a region around the defect, in the same cell and at the same k-point. It keeps about 8 to 11 virtual natural orbitals for each occupied one, with an MP2 correction for more. The rest of the crystal stays in RPA+.", "known_error": "It missed 20 measured barriers in covalent semiconductors by 0.11 eV on average (at worst 0.73 too low). A larger region or more virtual orbitals moved it by up to 0.03 eV in five simple closed-shell hops.", "why_null": "It wasn't run, since a region of whole shells, with all the nearest neighbours of the atoms that change, would have over about 48 occupied orbitals, the limit that was set for these machines' memory.", "barrier_eV": null}], "warnings_in_those_runs": {"gap_may_close": "In an SCF for embedding: The band gap may be spurious or overestimated because this calculation uses exact exchange with too few k-points."}, "structures": {"about": "r²SCAN's places in the smaller cell, in Å, of the atoms near the change, at the minimum and then at the saddle, where like atoms are paired by nearness. The saddle needn't lie beside the minimum, so the arrows needn't show a single hop, and an atom's periodic image may be nearer to the guest than the place that is shown.", "unit_cell_ang": [[5.675, 0.0, 0.0], [0.0, 5.675, 0.0], [0.0, 0.0, 5.675]], "supercell_ang": [[0.0, -11.35, 0.0], [-11.35, 0.0, 0.0], [0.0, 0.0, -11.35]], "atoms": ["Zn 0.00 0.00 0.00 → 0.71 -0.68 0.70", "Ge 0.00 -2.86 0.00 → -0.05 -2.95 -0.05", "Ge 1.47 1.50 1.47 → 1.47 1.58 1.46", "Ge 0.00 0.03 2.88 → -0.05 0.07 2.97", "Ge -1.48 -1.45 1.48 → -1.55 -1.44 1.46", "Ge 2.89 0.03 -0.01 → 2.97 0.07 -0.05", "Ge 1.48 -1.45 -1.49 → 1.47 -1.44 -1.56", "Ge -1.47 1.50 -1.48 → -1.40 1.43 -1.41", "Ge -2.88 0.02 0.00 → -2.86 0.03 -0.01", "Ge 0.00 0.03 -2.89 → -0.01 0.03 -2.87", "Ge 0.00 2.91 -0.01 → -0.01 2.89 -0.01"]}, "run_times": ["r²SCAN single point, in the DFT code, 2 runs (65 atoms): 28 to 29 s each on 16 vCPUs (AMD EPYC).", "HSE06 single point, in the DFT code, 2 runs (65 atoms): 174 to 200 s each on 16 vCPUs (AMD EPYC).", "RPA+ single point on r²SCAN's orbitals, in the DFT code, 2 runs (65 atoms): 1,955 to 2,251 s each on 32 vCPUs (AMD EPYC).", "RPA+ single point on HSE06's orbitals, in the DFT code, 2 runs (65 atoms): 2,536 to 2,872 s each on 32 vCPUs (AMD EPYC)."]}